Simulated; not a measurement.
{"formula": "CsSnBO3", "space_group": "P2_13", "property": "Bader charges", "method": {"name": "r²SCAN, with Bader's analysis of the density", "program": "our DFT code", "known_error": "In our tests on over 100 crystals, our DFT code's and VASP's mean charges of an element differed by 0.01 e in the median, and by about 0.3 e at most, in perchlorates, where our DFT code's match a calculation with all the electrons."}, "notes": ["A Bader charge is not an oxidation state: in a salt it's usually smaller, and in an alloy it also counts how the atoms share the space.", "Our own script averages the atoms' charges, and gives any maximum of the density on a bond between two like atoms of a non-metal or metalloid to those atoms.", "The values leave out spin–orbit coupling.", "The remaining notes are on the crystal's structure and ground state.", "The gap in r²SCAN is typically 20 to 30% too narrow, by our tests."], "values": {"mean_charges_e": {"Cs": 0.86, "Sn": 1.33, "B": 2.4, "O": -1.53}, "mean_basin_volumes_Å3": {"Cs": 39.9, "Sn": 28.5, "B": 1.7, "O": 18.2}}, "structure": {"cell": {"a": 7.98}, "sites": [["Cs", "4a", 0.3153, 0.3153, 0.3153], ["Sn", "4a", 0.7003, 0.7003, 0.7003], ["B", "4a", 0.0728, 0.0728, 0.0728], ["O", "12b", 0.0219, 0.7114, 0.4679]], "relaxed_in": "r²SCAN", "starting_structure": "a guess, made by putting other elements into another crystal's structure, and relaxing or resizing it with learned potentials"}, "ground_state": {"method": "r²SCAN", "program": "our DFT code", "energy_above_hull_meV_per_atom": 0, "magnetic_order": "none"}, "run_times": {"this_property": ["Our DFT code, r²SCAN single point with Bader charges (24 atoms, 5×5×5 k-mesh): 53 s on 4 vCPUs (AMD EPYC)."]}}